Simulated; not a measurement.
{"series": "Adsorption of the methylchlorosilanes on hydroxylated rutile SnO₂(110), with 4.7 terminal OH and 4.7 bridging OH per nm²", "what_changes": "the number of Cl", "about": "These values are gathered from the members' own records, and the series may have further members that aren't given here. A pair of members is compared in the methods that have both. The methods disagree on it if two put it in opposite orders, each by more than any stated margin, and it's otherwise too close to tell if one is within that margin. Signs are counted likewise. A percentage is null where the mean size is within the margin. Agreement between methods doesn't show that they're right.", "quantities": [{"quantity": "adsorption energy, in eV", "methods_and_checks": ["Plane-wave PAW DFT, with one adsorbate in a periodic slab's cell. A learned potential proposed the poses, r²SCAN+rVV10 relaxed the best, and the other functionals took its lowest structure, which they relaxed again on metals and left as it was elsewhere, so another form may be lower in them. Each value is for the lowest structure found in which the adsorbate stays whole, counted from the clean slab and the free adsorbate, and is negative for binding. A member that reacted in every start, or in effect in its lowest structure, is missing. Reactions weren't searched for and no barrier was calculated, so a member with no remark on a lower product may be only metastable too. Members can also differ in their cell, as each one's coverage shows, and unlike surfaces in their slab's thickness and in how fully they're ended."], "members": [{"member": "SiMe4", "note": "0.8 per nm²; no bond to the surface; its class is unchecked against measurements", "r²SCAN+rVV10": -0.43, "rev-vdW-DF2": -0.36, "RPBE-D3": -0.41, "HSE06-D3": -0.5, "ωB97M-V": -0.45}, {"member": "SiMe3Cl", "note": "0.8 per nm²; no bond to the surface; its class is unchecked against measurements", "r²SCAN+rVV10": -0.48, "rev-vdW-DF2": -0.39, "RPBE-D3": -0.43, "HSE06-D3": -0.54, "ωB97M-V": -0.5}, {"member": "SiCl4", "note": "0.8 per nm²; hydrogen-bonded; its class is unchecked against measurements", "r²SCAN+rVV10": -0.46, "rev-vdW-DF2": -0.37, "RPBE-D3": -0.4, "HSE06-D3": -0.56, "ωB97M-V": -0.49}], "agreement": {"margin": 0.05, "all methods": {"on_each_member's_sign": {"agree": 3, "disagree": 0}, "on_each_pair's_order": {"agree": 0, "disagree": 0, "too_close_to_tell": 3}}, "rev-vdW-DF2 against r²SCAN+rVV10": {"on_each_member's_sign": {"agree": 3, "disagree": 0}, "on_each_pair's_order": {"agree": 0, "disagree": 0, "too_close_to_tell": 3}, "mean_difference": 0.0833, "mean_absolute_difference_as_percent_of_the_mean_size": 18.2, "mean_absolute_difference_in_changes_between_members_as_percent_of_their_mean_size": null}, "RPBE-D3 against r²SCAN+rVV10": {"on_each_member's_sign": {"agree": 3, "disagree": 0}, "on_each_pair's_order": {"agree": 0, "disagree": 0, "too_close_to_tell": 3}, "mean_difference": 0.0433, "mean_absolute_difference_as_percent_of_the_mean_size": 9.5, "mean_absolute_difference_in_changes_between_members_as_percent_of_their_mean_size": null}, "HSE06-D3 against r²SCAN+rVV10": {"on_each_member's_sign": {"agree": 3, "disagree": 0}, "on_each_pair's_order": {"agree": 0, "disagree": 0, "too_close_to_tell": 3}, "mean_difference": -0.0767, "mean_absolute_difference_as_percent_of_the_mean_size": 16.8, "mean_absolute_difference_in_changes_between_members_as_percent_of_their_mean_size": null}, "ωB97M-V against r²SCAN+rVV10": {"on_each_member's_sign": {"agree": 3, "disagree": 0}, "on_each_pair's_order": {"agree": 0, "disagree": 0, "too_close_to_tell": 3}, "mean_difference": -0.0233, "mean_absolute_difference_as_percent_of_the_mean_size": 5.1, "mean_absolute_difference_in_changes_between_members_as_percent_of_their_mean_size": null}}}]}